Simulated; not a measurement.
{"material": "amorphous Sb₂₅Si₁₁Ge₈Te₅₆", "family": "chalcogenide glasses", "design": {"Ge": 8, "As": 0, "Sb": 25, "Si": 11, "Ga": 0, "chalcogens": {"Te": 100}}, "nominal_atomic_percent": {"Sb": 25, "Si": 11, "Ge": 8, "Te": 56.0}, "method": "One small cell of this glass, which a learned potential quenched from the melt. r²SCAN-D3 in the DFT code relaxed the atoms without spin, in a cell whose volume the potential had set, and HSE06 was run on the result. A gap lies between a cell's highest filled and lowest empty levels at Γ. The gap without tail states leaves about four orbitals per hundred atoms out of each band. The formation energy is from the elements' crystals, with no correction. The quench is many orders of magnitude faster than any real melt's, and the glass has no hydrogen or pores, so a deposited film may be denser or lighter. This composition may crystallise or unmix when it is really melted. In tests r²SCAN-D3 lowered the potential's resting cells by 20 to 75 meV/atom, so the potential's structures are approximate.", "check_against_measurements": "None of these values has been checked against measurements.", "atoms_in_the_cell": {"Ge": 6, "Sb": 20, "Si": 9, "Te": 45}, "shows_crystalline_order": false, "formation_energy_ev_per_atom": 0.028, "r2scan_gap_ev": 0.132, "r2scan_gap_without_tail_states_ev": 0.984, "hse06_gap_ev": 0.254, "hse06_gap_without_tail_states_ev": 1.252, "relaxation": {"converged": true, "steps": 8, "energy_change_ev": -1.376, "largest_force_left_ev_per_angstrom": 0.051}, "structure_from_the_learned_potential": {"cubic_cell_side_angstrom": 14.046, "positions_angstrom": {"Ge": [[13.007, 1.148, 12.712], [12.383, 8.567, 10.822], [6.125, 10.167, 0.732], [13.984, 12.16, 5.356], [10.677, 3.036, 0.673], [13.727, 10.016, 4.1]], "Sb": [[7.685, 7.843, 3.299], [2.536, 13.87, 8.48], [12.299, 3.955, 9.199], [2.177, 3.917, 0.143], [5.497, 6.014, 6.974], [5.897, 1.961, 10.263], [6.501, 5.079, 3.343], [13.735, 6.342, 6.057], [12.342, 13.908, 6.608], [6.72, 13.521, 3.237], [11.753, 12.769, 2.119], [5.419, 8.05, 11.484], [5.829, 5.319, 0.403], [1.85, 11.354, 7.083], [9.93, 5.626, 9.419], [7.13, 11.089, 8.88], [9.635, 10.386, 3.209], [10.574, 0.474, 4.129], [9.724, 5.934, 6.504], [7.694, 1.428, 12.511]], "Si": [[5.007, 12.161, 11.664], [3.539, 5.14, 10.175], [11.568, 8.93, 4.255], [4.616, 13.934, 6.885], [13.857, 0.288, 2.136], [11.545, 7.111, 2.736], [2.152, 1.593, 4.873], [13.538, 8.452, 0.669], [12.423, 11.93, 9.933]], "Te": [[9.872, 1.328, 10.729], [13.455, 0.189, 10.26], [1.121, 0.503, 14.041], [4.111, 5.941, 4.517], [1.549, 8.627, 5.374], [0.613, 10.483, 1.66], [7.805, 12.205, 0.915], [11.715, 8.314, 6.706], [3.25, 6.568, 0.275], [10.748, 11.996, 8.016], [10.972, 8.542, 0.677], [7.532, 12.018, 11.541], [11.853, 3.81, 6.393], [1.684, 13.397, 3.661], [1.535, 3.654, 3.569], [12.594, 3.716, 12.87], [13.916, 6.414, 2.18], [8.665, 3.156, 8.936], [3.015, 7.548, 9.719], [11.337, 10.857, 11.934], [10.833, 0.127, 13.855], [3.925, 10.856, 13.534], [6.827, 0.18, 8.069], [3.801, 3.853, 8.015], [8.297, 1.775, 2.79], [0.104, 6.06, 8.848], [8.579, 4.029, 13.219], [7.706, 8.243, 6.09], [10.028, 5.166, 2.978], [4.693, 2.729, 0.575], [0.429, 7.936, 12.48], [1.854, 3.675, 11.326], [7.472, 8.147, 13.787], [0.159, 10.215, 9.462], [8.595, 12.367, 5.101], [4.661, 1.742, 5.128], [5.839, 5.154, 11.226], [3.888, 0.384, 11.656], [12.922, 2.447, 3.059], [7.495, 8.287, 9.605], [4.358, 11.007, 9.513], [5.356, 9.417, 3.083], [0.911, 1.775, 7.064], [7.409, 4.069, 6.108], [4.426, 11.761, 5.643]]}}, "structure_relaxed_by_dft": {"cubic_cell_side_angstrom": 14.046, "positions_angstrom": {"Ge": [[12.891, 1.253, 12.878], [12.506, 8.877, 10.546], [6.153, 10.099, 0.692], [0.066, 12.086, 5.403], [10.521, 2.947, 1.061], [13.812, 10.0, 3.988]], "Sb": [[7.698, 7.88, 3.338], [2.345, 13.939, 8.433], [12.287, 4.118, 9.171], [2.12, 4.006, 0.08], [5.438, 6.026, 6.917], [5.805, 1.898, 10.392], [6.635, 5.027, 3.333], [13.643, 6.318, 5.974], [12.384, 13.772, 6.555], [6.73, 13.255, 3.276], [11.746, 12.791, 2.229], [5.368, 8.203, 11.26], [5.8, 5.24, 0.271], [1.958, 11.247, 7.102], [9.801, 5.55, 9.515], [7.305, 11.017, 8.834], [9.588, 10.268, 2.995], [10.593, 0.476, 4.248], [9.586, 5.974, 6.53], [7.62, 1.304, 12.625]], "Si": [[5.021, 12.059, 11.667], [3.572, 5.078, 10.112], [11.599, 8.975, 4.121], [4.495, 13.944, 6.918], [13.798, 0.354, 2.226], [11.558, 7.15, 2.637], [2.201, 1.756, 4.862], [13.527, 8.425, 0.484], [12.514, 12.177, 10.142]], "Te": [[9.707, 1.149, 10.742], [13.315, 0.551, 10.36], [1.001, 0.42, 0.058], [4.166, 5.867, 4.319], [1.589, 8.6, 5.252], [0.563, 10.473, 1.528], [7.616, 12.293, 0.755], [11.693, 8.326, 6.568], [3.222, 6.6, 0.296], [10.953, 11.889, 8.129], [10.975, 8.462, 0.508], [7.529, 11.988, 11.584], [11.747, 3.898, 6.395], [1.648, 13.47, 3.723], [1.559, 3.771, 3.589], [12.492, 3.764, 13.25], [13.915, 6.47, 2.06], [8.798, 2.977, 8.862], [3.279, 7.446, 9.313], [11.4, 11.014, 12.026], [10.751, 0.143, 13.978], [3.928, 10.767, 13.545], [6.654, 0.208, 8.233], [4.135, 3.674, 8.136], [8.044, 1.636, 2.8], [0.145, 6.195, 8.727], [8.55, 3.889, 13.389], [7.566, 8.29, 6.192], [10.116, 5.222, 3.178], [4.609, 2.681, 0.501], [0.291, 7.788, 12.284], [1.806, 3.733, 11.253], [7.435, 8.112, 13.724], [0.455, 10.684, 9.778], [8.792, 12.126, 5.036], [4.677, 1.662, 5.078], [5.838, 5.299, 11.301], [3.893, 0.244, 11.714], [12.846, 2.439, 3.21], [7.701, 8.326, 9.642], [4.52, 10.855, 9.489], [5.432, 9.539, 3.103], [1.005, 1.933, 7.014], [7.341, 4.037, 6.04], [4.559, 11.745, 5.728]]}}, "run_times": ["a learned potential's quench at 0.5 K/ps in LAMMPS, 4 melts to a run, 4 runs (400 atoms): 4,784 to 4,822 s each on 4 vCPUs (AMD EPYC).", "a learned potential's quench of 6 small cells in LAMMPS (80 atoms): 202 s on 4 vCPUs (AMD EPYC).", "r²SCAN-D3 relaxation, 6 runs (79 to 81 atoms): 85 to 536 s each on 16 vCPUs (AMD EPYC, Intel Xeon).", "r²SCAN-D3 single point, 6 runs (79 to 81 atoms): 8 to 17 s each on 16 vCPUs (AMD EPYC, Intel Xeon).", "HSE06 single point, 6 runs (79 to 81 atoms): 33 to 81 s each on 16 vCPUs (AMD EPYC, Intel Xeon)."]}